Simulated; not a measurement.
{"material": "R-3m Cs₂O(10-14) on Pnnm RuP₂(101)", "family": "junctions of semiconductors and insulators", "design": {"substrate": "RuP2", "film": "Cs2O", "fit": 1}, "method": "One abrupt interface between two stoichiometric slabs in vacuum, at 0 K, with the film strained to the substrate. Indices are on the axes of each space group's standard setting. Each crystal was relaxed beforehand in r²SCAN+rVV10 in VASP. The learned potential PET-MAD ranked its faces and endings, and with D3 chose the arrangement, and but for magnetic metals and some other magnets set the film's thinning and inner displacements and each slab's far face, which DFT holds as they are. r²SCAN+rVV10 in our DFT code (PAW, 480 eV, dipole correction) relaxed up to 6 Å on each side of the interface, and the same atoms of each slab alone, for up to three pairs of endings. The values are those of the pair with the highest work of separation less the cost of its two cuts, which is the potential's less what the bare slabs gain in DFT. Band edges are those of the unstrained bulk crystals in HSE06, plus any spin–orbit shift from r²SCAN in VASP, lined up by the atoms' potentials in each slab's middle, and followed to the interface along any field there.", "check_against_measurements": {"summary": "The valence offsets were compared with published measurements on 103 pairs, whatever face was measured, and the conduction offsets on 40, many of them derived from measured gaps. They were 0.91 and 0.93 eV off (root mean square). Half of the valence offsets were within 0.38 eV, but 19 missed by over 1 eV, and the worst by 3.9 eV. Sorted afterwards, those with a face that is said to be made neutral by a partly filled plane, or with a warning of a field, did no better than predicting no change, and those with a gap of over 6 eV were about 1.2 eV off. The work and the dipole are unchecked. About a fifth of the library was added after this comparison: most of its magnets, ordered alloys and semimetals, every crystal of over 24 atoms, and those with Pr, Nd or a noble gas.", "properties": {"valence offset": {"bar": "missed, with a mean error in a change of 0.92 eV, against a bar of 0.35 and 1.76 for predicting no change", "least_change_taken_as_resolved": "0.95 eV"}, "conduction offset": {"bar": "missed, with a mean error in a change of 0.70 eV, against a bar of 0.35 and 1.42 for predicting no change", "least_change_taken_as_resolved": "0.95 eV"}}}, "known_limit": "Our DFT code often warns that a k-mesh, which is shifted off Γ, lacks the crystal's symmetry. For 107 bulk crystals with that warning, the HSE06 gaps were within 0.1 eV of VASP's. Its effect on the slabs is untested.", "warnings": ["Nothing tests how far the two crystals would react in time, or whether this interface could be grown. Other faces, endings or oxygen contents can give very different values."], "caution": "Some of these results are doubtful; see the notes after them.", "substrate": {"formula": "RuP2", "space_group": "Pnnm", "lattice_lengths_A": [5.105, 5.891, 2.889], "face": "(101)", "cells_in_the_ending": 1, "outer_planes_before_relaxing": "P₂, Ru₂ at 0.4 Å, P₂ at 0.8 Å, P₂ at 2.5 Å", "on_the_relaxed_bare_face": "each element's outermost atom lies at a depth of 0.0 Å for P and 0.4 Å for Ru", "hse06_gap_eV": 1.05, "r2scan_rvv10_gap_without_spin_orbit_coupling_eV": 0.61, "spin_orbit_coupling_included": true, "bare_ionisation_energy_eV": 5.53, "bare_electron_affinity_eV": 4.49}, "film": {"formula": "Cs2O", "space_group": "R-3m", "lattice_lengths_A": [4.155, 4.155, 19.272], "face": "(10-14)", "cells_in_the_ending": 1, "outer_planes_before_relaxing": "Cs₂O, Cs₂O at 2.9 Å", "on_the_relaxed_bare_face": "each element's outermost atom lies at a depth of 0.0 Å for Cs and 0.6 Å for O", "note": "The lattice lengths are the unstrained crystal's, and the bare levels the strained film's.", "hse06_gap_eV": 2.27, "r2scan_rvv10_gap_without_spin_orbit_coupling_eV": 1.58, "spin_orbit_coupling_included": true, "bare_ionisation_energy_eV": 2.64, "bare_electron_affinity_eV": 0.38}, "fit": "2 cells of Cs₂O(10-14) on 2 of RuP₂(101), with [20-2-1] along [11-1], in 69.1 Å² and 150 atoms; the film is strained by +3.7% and +0.0% in the plane and −1.7% along its normal", "values": {"valence_offset_eV": -1.85, "conduction_offset_eV": -0.63, "work_of_separation_J_per_m2": 1.66, "shortest_distance_across_A": 1.64, "interface_dipole_eV": -4.74, "alignment": "staggered (type II), with the lower conduction edge in Cs₂O and the higher valence edge in RuP₂"}, "standard_errors": {"valence_offset_eV": 0.08, "conduction_offset_eV": 0.08, "interface_dipole_eV": 0.08}, "definitions": {"valence_offset_eV": "The film's valence edge less the substrate's.", "conduction_offset_eV": "The film's conduction edge less the substrate's.", "work_of_separation_J_per_m2": "The energy to part the interface into two relaxed slabs, with the film still strained.", "shortest_distance_across_A": "The shortest distance between an atom of the substrate and one of the film.", "interface_dipole_eV": "How far joining raises the film's levels against the substrate's, from where a common vacuum level puts them.", "standard_errors": "Rough allowances for tied endings, a field in a slab, charge in r²SCAN's bands or a semimetal's gap on the k-mesh. They aren't statistical, and leave out the method's own error."}, "search": ["the learned potential PET-MAD, with D3's dispersion, relaxed 32 placings, and has a work of separation of 1.52 J/m² for this one", "RuP₂ ends, before relaxing and in one cell of its face, in P₂, Ru₂ at 0.4 Å, P₂ at 0.8 Å, P₂ at 2.5 Å", "Cs₂O ends, before relaxing and in one cell of its face, in Cs₂O, Cs₂O at 2.9 Å"], "other_endings": [], "bonding": "shortest distance across 1.64 Å (O–P, the film's atom first); contacts within 1.17 times their covalent radii and 0.7 Å of both atoms' shortest: O–P 2.9 per nm² at 1.64 Å, Cs–Ru 5.8 per nm² at 2.85–3.04 Å, Cs–P 8.7 per nm² at 3.34–3.50 Å", "structure": {"cell_A": [[5.865, 5.891, 0.0], [-5.865, 5.891, 0.0], [0.0, 0.0, 53.76]], "symbols": "P P Ru Ru P P P P Ru Ru P P P P Ru Ru P P P P Ru Ru P P P P Ru Ru P P P P Ru Ru P P P P Ru Ru P P P P Ru Ru P P P P Ru Ru P P P P Ru Ru P P P P Ru Ru P P P P Ru Ru P P P P Ru Ru P P P P Ru Ru P P P P Ru Ru P P P P Ru Ru P P P P Ru Ru P P P P Ru Ru P P Cs O Cs Cs O Cs Cs O Cs Cs O Cs Cs O Cs Cs O Cs Cs O Cs Cs O Cs Cs O Cs Cs O Cs Cs O Cs Cs O Cs Cs O Cs Cs O Cs", "substrate_atoms": 108, "positions_from_the_learned_potential_A": [[-1.04, 9.61, 6.52], [1.89, 5.12, 6.52], [-0.27, 5.83, 6.92], [2.66, 3.01, 6.93], [0.47, 2.19, 7.03], [-2.46, 6.65, 7.03], [3.39, 3.68, 8.93], [0.46, 5.16, 8.93], [-1.76, 5.9, 9.35], [1.17, 2.94, 9.35], [-1.02, 8.09, 9.73], [-3.95, 6.64, 9.72], [1.95, 3.69, 11.42], [4.88, 5.15, 11.42], [-3.19, 5.89, 11.83], [-0.26, 8.84, 11.83], [-2.47, 8.09, 12.24], [0.46, 0.74, 12.24], [0.53, 3.69, 13.94], [3.46, 5.15, 13.94], [-4.62, 5.89, 14.34], [-1.68, 8.84, 14.34], [1.97, 2.2, 14.75], [-0.96, 6.64, 14.75], [-0.89, 9.58, 16.45], [2.04, 5.15, 16.45], [-0.17, 5.89, 16.86], [2.76, 2.95, 16.86], [0.55, 2.2, 17.27], [-2.39, 6.64, 17.27], [3.55, 3.69, 18.97], [0.62, 5.15, 18.97], [-1.6, 5.89, 19.37], [1.34, 2.95, 19.37], [-0.88, 8.09, 19.78], [-3.81, 6.64, 19.78], [2.13, 3.69, 21.48], [5.06, 5.15, 21.48], [-3.02, 5.89, 21.89], [-0.09, 8.84, 21.89], [-2.3, 8.09, 22.3], [0.63, 0.74, 22.3], [0.69, 3.69, 23.98], [3.63, 5.15, 23.99], [-4.43, 5.88, 24.36], [-1.49, 8.84, 24.39], [2.13, 2.19, 24.78], [-0.79, 6.64, 24.8], [-0.83, 9.6, 26.59], [2.11, 5.13, 26.59], [5.77, 5.94, 26.77], [2.82, 2.88, 26.76], [0.65, 2.23, 27.28], [-2.28, 6.6, 27.3], [-1.04, 3.72, 6.52], [-3.98, 5.12, 6.52], [5.6, 5.83, 6.92], [2.66, 8.9, 6.93], [0.47, 8.08, 7.03], [3.4, 6.65, 7.03], [-2.48, 3.68, 8.93], [0.46, 11.05, 8.93], [4.11, 5.9, 9.35], [1.17, 8.83, 9.35], [-1.02, 2.2, 9.73], [1.91, 6.64, 9.72], [1.95, 9.58, 11.42], [-0.98, 5.15, 11.42], [2.67, 5.89, 11.83], [-0.26, 2.95, 11.83], [3.39, 8.09, 12.24], [0.46, 6.64, 12.24], [0.53, 9.58, 13.94], [-2.4, 5.15, 13.94], [1.25, 5.89, 14.34], [-1.68, 2.95, 14.34], [1.97, 8.09, 14.75], [4.9, 6.64, 14.75], [-0.89, 3.69, 16.45], [-3.83, 5.15, 16.45], [5.69, 5.89, 16.86], [2.76, 8.84, 16.86], [0.55, 8.09, 17.27], [3.48, 6.64, 17.27], [-2.32, 3.69, 18.97], [0.62, 11.04, 18.97], [4.27, 5.89, 19.37], [1.34, 8.84, 19.37], [-0.88, 2.2, 19.78], [2.06, 6.64, 19.78], [2.13, 9.58, 21.48], [-0.81, 5.15, 21.48], [2.85, 5.89, 21.89], [-0.09, 2.95, 21.89], [3.57, 8.09, 22.3], [0.63, 6.64, 22.3], [0.7, 9.57, 23.99], [-2.24, 5.15, 23.98], [1.44, 5.89, 24.39], [-1.5, 2.95, 24.36], [2.15, 8.09, 24.82], [5.07, 6.64, 24.8], [-0.83, 3.71, 26.62], [-3.76, 5.11, 26.62], [-0.1, 5.94, 26.78], [2.85, 8.78, 26.79], [0.66, 8.14, 27.52], [3.59, 6.57, 27.51], [1.3, 6.44, 47.24], [-1.33, 6.77, 46.62], [-1.32, 3.86, 47.01], [-1.98, 6.15, 44.04], [-1.9, 3.28, 44.3], [4.07, 6.33, 44.27], [-2.1, 3.04, 41.42], [0.93, 9.08, 41.43], [1.01, 6.27, 41.42], [0.73, 8.83, 38.59], [0.82, 6.02, 38.59], [0.9, 3.22, 38.59], [0.62, 5.77, 35.75], [-2.22, 5.92, 35.76], [-2.14, 3.11, 35.75], [-2.43, 5.77, 32.98], [-2.34, 2.93, 32.85], [3.67, 6.11, 32.57], [-2.36, 3.21, 29.85], [0.54, 8.44, 29.11], [0.74, 5.58, 29.8], [-1.64, 9.39, 47.24], [1.61, 3.82, 46.62], [-4.26, 6.81, 47.01], [0.95, 3.2, 44.04], [-4.83, 6.23, 44.3], [1.14, 9.28, 44.27], [-5.03, 5.99, 41.42], [3.86, 6.13, 41.43], [-1.92, 9.22, 41.42], [3.66, 5.88, 38.59], [-2.11, 8.97, 38.59], [-2.03, 6.16, 38.59], [-2.31, 8.72, 35.75], [0.71, 2.97, 35.76], [-5.07, 6.05, 35.75], [0.53, 2.75, 32.98], [-5.38, 5.71, 32.84], [0.79, 8.91, 32.7], [-5.2, 5.72, 29.86], [3.48, 6.26, 29.1], [-2.12, 9.13, 29.79]], "relaxed_positions_A": [[-1.04, 9.61, 6.52], [1.89, 5.12, 6.52], [-0.27, 5.83, 6.92], [2.66, 3.01, 6.93], [0.47, 2.19, 7.03], [-2.46, 6.65, 7.03], [3.39, 3.68, 8.93], [0.46, 5.16, 8.93], [-1.76, 5.9, 9.35], [1.17, 2.94, 9.35], [-1.02, 8.09, 9.73], [-3.95, 6.64, 9.72], [1.95, 3.69, 11.42], [4.88, 5.15, 11.42], [-3.19, 5.89, 11.83], [-0.26, 8.84, 11.83], [-2.47, 8.09, 12.24], [0.46, 0.74, 12.24], [0.53, 3.69, 13.94], [3.46, 5.15, 13.94], [-4.62, 5.89, 14.34], [-1.68, 8.84, 14.34], [1.97, 2.2, 14.75], [-0.96, 6.64, 14.75], [-0.89, 9.58, 16.45], [2.04, 5.15, 16.45], [-0.17, 5.89, 16.86], [2.76, 2.95, 16.86], [0.55, 2.2, 17.27], [-2.39, 6.64, 17.27], [3.55, 3.69, 18.97], [0.62, 5.15, 18.97], [-1.6, 5.89, 19.37], [1.34, 2.95, 19.37], [-0.88, 8.09, 19.78], [-3.81, 6.64, 19.78], [2.13, 3.69, 21.48], [5.06, 5.15, 21.48], [-3.02, 5.89, 21.89], [-0.09, 8.84, 21.89], [-2.3, 8.09, 22.3], [0.63, 0.74, 22.3], [0.71, 3.7, 23.98], [3.64, 5.15, 23.99], [-4.42, 5.88, 24.39], [-1.49, 8.85, 24.4], [2.14, 2.19, 24.8], [-0.79, 6.66, 24.8], [-0.88, 9.62, 26.57], [2.05, 5.11, 26.57], [5.73, 5.93, 26.83], [2.75, 2.9, 26.82], [0.6, 2.29, 27.41], [-2.32, 6.55, 27.41], [-1.04, 3.72, 6.52], [-3.98, 5.12, 6.52], [5.6, 5.83, 6.92], [2.66, 8.9, 6.93], [0.47, 8.08, 7.03], [3.4, 6.65, 7.03], [-2.48, 3.68, 8.93], [0.46, 11.05, 8.93], [4.11, 5.9, 9.35], [1.17, 8.83, 9.35], [-1.02, 2.2, 9.73], [1.91, 6.64, 9.72], [1.95, 9.58, 11.42], [-0.98, 5.15, 11.42], [2.67, 5.89, 11.83], [-0.26, 2.95, 11.83], [3.39, 8.09, 12.24], [0.46, 6.64, 12.24], [0.53, 9.58, 13.94], [-2.4, 5.15, 13.94], [1.25, 5.89, 14.34], [-1.68, 2.95, 14.34], [1.97, 8.09, 14.75], [4.9, 6.64, 14.75], [-0.89, 3.69, 16.45], [-3.83, 5.15, 16.45], [5.69, 5.89, 16.86], [2.76, 8.84, 16.86], [0.55, 8.09, 17.27], [3.48, 6.64, 17.27], [-2.32, 3.69, 18.97], [0.62, 11.04, 18.97], [4.27, 5.89, 19.37], [1.34, 8.84, 19.37], [-0.88, 2.2, 19.78], [2.06, 6.64, 19.78], [2.13, 9.58, 21.48], [-0.81, 5.15, 21.48], [2.85, 5.89, 21.89], [-0.09, 2.95, 21.89], [3.57, 8.09, 22.3], [0.63, 6.64, 22.3], [0.71, 9.58, 23.99], [-2.22, 5.14, 23.98], [1.44, 5.89, 24.41], [-1.48, 2.95, 24.4], [2.15, 8.09, 24.82], [5.08, 6.63, 24.81], [-0.83, 3.72, 26.53], [-3.76, 5.1, 26.53], [-0.17, 5.94, 26.82], [2.8, 8.78, 26.84], [0.59, 8.16, 27.52], [3.54, 6.53, 27.51], [1.3, 6.49, 46.89], [-1.32, 6.81, 46.27], [-1.32, 3.91, 46.66], [-1.97, 6.19, 43.69], [-1.89, 3.33, 43.95], [4.08, 6.37, 43.91], [-2.09, 3.09, 41.07], [0.93, 9.12, 41.07], [1.02, 6.31, 41.07], [0.74, 8.87, 38.24], [0.83, 6.07, 38.24], [0.91, 3.26, 38.24], [0.63, 5.81, 35.4], [-2.22, 5.96, 35.41], [-2.13, 3.15, 35.4], [-2.46, 5.79, 32.6], [-2.35, 2.95, 32.58], [3.67, 6.13, 32.24], [-2.43, 3.21, 29.6], [0.47, 8.43, 29.14], [0.67, 5.6, 29.71], [-1.63, 9.43, 46.89], [1.61, 3.86, 46.27], [-4.25, 6.85, 46.66], [0.96, 3.25, 43.69], [-4.82, 6.27, 43.95], [1.15, 9.32, 43.91], [-5.02, 6.03, 41.07], [3.87, 6.18, 41.07], [-1.91, 9.26, 41.07], [3.67, 5.92, 38.24], [-2.11, 9.01, 38.24], [-2.02, 6.2, 38.24], [-2.31, 8.76, 35.4], [0.72, 3.01, 35.41], [-5.06, 6.09, 35.4], [0.5, 2.76, 32.6], [-5.35, 5.73, 32.59], [0.77, 8.9, 32.36], [-5.31, 5.67, 29.62], [3.43, 6.21, 29.12], [-2.24, 9.04, 29.72]], "largest_force_eV_per_A": 0.05}, "notes_on_the_results": {"warnings": ["Alone, the slab of RuP₂ carries a field, by which its bare levels were moved 0.12 eV.", "Alone, the slab of RuP₂ has states deep in its gap, as a face that isn't fully reconstructed does. Its bare levels, the dipole and the work may therefore be far from a real surface's, and so may the line-up where the crystals hardly bond.", "The slab of Cs₂O carries a field, by which its levels are put 0.50 eV lower at the interface than in its middle. The values are less sure for that."]}, "run_times": ["structure search with the learned potential PET-MAD and D3 (150 atoms): 303 s on 16 vCPUs (AMD EPYC).", "r²SCAN+rVV10 potentials and edges of a bulk crystal in our DFT code, 2 runs (3 to 6 atoms): 3 to 6 s each on 16 vCPUs (AMD EPYC).", "HSE06 band edges of a bulk crystal in our DFT code, 2 runs (3 to 6 atoms): 5 to 13 s each on 16 vCPUs (AMD EPYC, Intel Xeon).", "r²SCAN+rVV10 relaxation of a slab in our DFT code (150 atoms): 2,674 s on 16 vCPUs (AMD EPYC).", "r²SCAN+rVV10 single point of a slab in our DFT code (150 atoms): 2,378 s on 16 vCPUs (AMD EPYC).", "r²SCAN+rVV10 relaxation of a slab in our DFT code, 2 runs (42 to 108 atoms): 43 to 128 s each on 16 vCPUs (AMD EPYC).", "r²SCAN+rVV10 single point of a slab in our DFT code, 2 runs (42 to 108 atoms): 24 to 131 s each on 16 vCPUs (AMD EPYC)."]}